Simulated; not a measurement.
{"formula": "ZrNb6Cl18", "space_group": "R-3", "property": "effective masses", "method": {"name": "r²SCAN+rVV10 without spin–orbit coupling or phonons, as the bare bands' conductivity masses, averaged over each edge's carriers at 300 K", "program": "The DFT code and BoltzTraP2 26.3.1"}, "notes": ["A carrier's mass is the harmonic mean over directions.", "The distance to the next band is the least at one k-point, among the states within 0.1 eV of the edge.", "A density-of-states mass gives the effective density of states at 300 K, and can lie under the conductivity mass where a band isn't parabolic.", "Coordinates of k are in the reciprocal axes of the conventional cell."], "caution": "Some of these results are doubtful; see the notes after them.", "structure": {"cell": {"a": 9.218, "c": 25.033}, "sites": [["Zr", "3a", 0, 0, 0], ["Nb", "18f", 0.0446, 0.1992, 0.5471], ["Cl", "18f", 0.0313, 0.2344, 0.9432], ["Cl", "18f", 0.0487, 0.2462, 0.1678], ["Cl", "18f", 0.0523, 0.2355, 0.3884]], "relaxed_in": "r²SCAN+rVV10", "starting_structure": "a guess, made by putting other elements into another crystal's structure, and relaxing or resizing it with learned potentials"}, "values": {"electron_mass_mₑ": 5.4, "electron_masses_by_direction_mₑ": {"in the ab plane": 6.8, "along c": 3.9}, "electron_density_of_states_mass_mₑ": 7.2, "effective_density_of_conduction_states_at_300_K_per_cm3": 4.8e+20, "conduction_bottom_at": "zone-boundary point k = (0.5, 0, 0.5)", "distance_to_the_next_conduction_band_eV": 0.0, "hole_mass_mₑ": 10, "hole_masses_by_direction_mₑ": {"in the ab plane": 15, "along c": 6.4}, "hole_density_of_states_mass_mₑ": 5.7, "effective_density_of_valence_states_at_300_K_per_cm3": 3.4e+20, "valence_top_at": "zone-boundary point k = (0, 0, 1.5)", "distance_to_the_next_valence_band_eV": 1.11}, "ground_state": {"method": "r²SCAN+rVV10", "program": "dft", "energy_above_hull_meV_per_atom": 0, "magnetic_order": "none"}, "notes_on_the_results": {"notes": ["The remaining notes are on the crystal's structure and ground state.", "At its size, the gap in r²SCAN+rVV10 is typically 20 to 40% too narrow, by our tests, and can be under half the real one."], "on_the_method": {"known_error": "We have no test on bands as narrow as its electrons' and holes', whose masses depend strongly on the functional, and whose real carriers often hop as small polarons."}}, "run_times": {"this_property": ["r²SCAN+rVV10 single point with band energies, 5 runs (25 atoms, 50 k-points): from 16 s (bands at 18 k-points) to 90 s (bands at 320 k-points) on 16 vCPUs (Intel Xeon), summing to 5.5 min.", "BoltzTraP2, band interpolation and Boltzmann transport (25 atoms, 10 bands, 271 irreducible k-points): 4 s on 4 vCPUs (Intel Xeon).", "Together these used 89 vCPU-minutes."]}}